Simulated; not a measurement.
{"formula": "K3ZrIr2O9", "space_group": "P6_3/mmc", "property": "phonon spectrum", "method": {"name": "harmonic phonons by finite displacements in r²SCAN", "program": "The DFT code for the forces and phonopy 4.13 for the interpolation, with our own scripts for the force constants and sums", "known_error": "In our tests on crystals that r²SCAN makes magnetic metals, the highest optical frequency at Γ, without any longitudinal shift, was typically 4% from the measured one and at worst 19% (12 crystals), but it gave a stable ferromagnet (hcp Co) a large imaginary mode in two programs."}, "notes": ["The force constants are from frozen waves at 6 distinct wavevectors, on a superlattice that is at least 11 Å across. The softest waves were calculated again with more k-points.", "Its magnetic state has less symmetry than its space group, as has any distortion that comes with it, which can split modes, and where it makes two kinds of one named point, the softer is listed.", "The electrons are smeared by 0.15 eV, which weakens any anomaly that comes from the Fermi surface.", "The sums over the modes are given whether or not the crystal survives to each temperature, and leave out anharmonicity, thermal expansion, the electrons' part and the spins' part.", "The k-points can move a metal's low modes far: in our tests a denser mesh raised one by half in one metal, and made a large imaginary one real in another.", "The spectrum is that of this magnetic state, and weak moments that the real metal lacks could hide an instability.", "An instability that the Fermi surface causes between the calculated wavevectors could be missed, as could a weak one to a uniform strain.", "The Debye temperature is that of a Debye spectrum with the same mean frequency, and can lie far from the usual one, which rests on the sound waves.", "The dispersion's lines are in the reciprocal axes of the conventional cell, and run from Γ up to the wave that doubles the primitive cell. A point with * is interpolated, which is least sure for the lowest branches, and can make a real mode imaginary. The moments make some equivalent directions unlike. Each line is only one of those, and its indices don't say which.", "The values leave out spin–orbit coupling.", "The remaining notes are on the crystal's structure and ground state.", "Without a U, r²SCAN can turn an insulating oxide or halide with moments into a metal.", "The magnetic orders were compared without spin–orbit coupling, which is strong on Ir, and can change which is lowest.", "r²SCAN can give a metal moments that are too large, or that the real one lacks, and can choose the wrong order."], "caution": "Some of these results are doubtful; see the notes after them.", "values": {"has_imaginary_modes": false, "highest_frequency_cm-1": 861, "optical_frequencies_at_gamma_cm-1": [55, 57, 86, 88, 94, 94, 101, 101, 106, 111, 115, 126, 128, 130, 136, 138, 140, 146, 146, 151, 153, 154, 156, 157, 158, 158, 161, 162, 189, 192, 193, 194, 196, 210, 217, 217, 221, 231, 232, 237, 243, 248, 252, 257, 267, 269, 275, 283, 286, 289, 292, 307, 317, 350, 350, 351, 352, 375, 376, 406, 407, 424, 426, 446, 460, 464, 472, 499, 511, 554, 560, 573, 574, 580, 588, 597, 599, 600, 612, 617, 618, 621, 631, 642, 649, 860, 861], "frequencies_at_zone_boundary_cm-1": {"A": [33, 33, 34, 34, 71, 71, 93, 93, 93, 93, 102, 102, 111, 111, 132, 132, 133, 133, 134, 134, 141, 141, 151, 151, 155, 155, 157, 157, 161, 161, 183, 183, 196, 196, 206, 206, 206, 206, 215, 215, 219, 219, 232, 232, 263, 263, 267, 267, 278, 278, 280, 280, 283, 283, 311, 311, 351, 351, 352, 352, 376, 376, 406, 406, 425, 425, 453, 453, 468, 468, 503, 503, 556, 556, 573, 573, 585, 585, 597, 597, 604, 604, 619, 619, 626, 626, 646, 646, 861, 861], "M": [68, 69, 84, 90, 93, 96, 98, 102, 105, 109, 110, 115, 125, 125, 126, 130, 134, 137, 138, 140, 140, 141, 141, 144, 147, 149, 151, 152, 168, 169, 170, 190, 193, 203, 208, 209, 217, 226, 229, 232, 239, 242, 244, 248, 259, 268, 282, 283, 283, 289, 291, 295, 307, 313, 314, 315, 328, 329, 356, 360, 367, 371, 424, 426, 427, 427, 460, 461, 462, 466, 494, 498, 550, 569, 571, 574, 583, 587, 592, 592, 599, 605, 609, 611, 614, 627, 630, 638, 834, 840], "L": [77, 77, 81, 81, 92, 92, 100, 100, 106, 106, 108, 108, 126, 126, 129, 129, 137, 137, 140, 140, 140, 140, 143, 143, 152, 152, 157, 157, 172, 172, 172, 172, 192, 192, 212, 212, 217, 217, 225, 225, 244, 244, 256, 256, 268, 268, 276, 276, 281, 281, 294, 294, 312, 312, 314, 314, 328, 328, 357, 357, 369, 369, 425, 425, 426, 426, 461, 461, 465, 465, 496, 496, 560, 560, 572, 572, 585, 585, 597, 597, 604, 604, 615, 615, 615, 615, 631, 631, 837, 837]}, "dispersion_cm-1": {"(ζ, 0, 0)": {"ζ = 0": [0, 0, 0, 55, 57, 86, 88, 94, 95, 101, 101, 106, 111, 115, 126, 128, 130, 136, 138, 140, 146, 146, 151, 153, 154, 156, 157, 158, 158, 161, 162, 189, 192, 193, 194, 196, 210, 217, 217, 221, 231, 232, 237, 243, 248, 252, 257, 267, 269, 275, 283, 286, 289, 292, 307, 317, 350, 350, 351, 352, 375, 376, 406, 407, 424, 426, 446, 460, 464, 472, 499, 511, 554, 560, 573, 574, 580, 588, 597, 599, 600, 612, 617, 618, 621, 631, 642, 649, 860, 861], "ζ = 1/4*": [44, 47, 75, 80, 86, 90, 92, 99, 102, 103, 107, 109, 120, 125, 128, 130, 131, 132, 137, 138, 146, 148, 149, 150, 152, 152, 152, 157, 158, 165, 166, 186, 191, 197, 199, 207, 216, 216, 222, 231, 234, 235, 237, 261, 264, 265, 269, 272, 278, 282, 282, 290, 294, 296, 300, 308, 344, 345, 359, 362, 370, 371, 403, 412, 430, 432, 438, 459, 465, 471, 498, 505, 548, 559, 571, 576, 581, 590, 599, 600, 604, 605, 608, 613, 618, 622, 635, 641, 846, 850], "ζ = 1/2": [71, 71, 88, 90, 94, 97, 98, 102, 106, 107, 109, 122, 123, 123, 124, 133, 134, 137, 139, 140, 140, 142, 144, 145, 149, 151, 153, 154, 166, 169, 170, 194, 196, 206, 206, 210, 214, 217, 228, 233, 236, 247, 249, 253, 261, 262, 275, 280, 280, 288, 293, 294, 309, 312, 314, 323, 330, 331, 365, 365, 366, 366, 401, 414, 427, 437, 438, 460, 470, 471, 496, 498, 541, 557, 564, 576, 583, 586, 595, 599, 601, 604, 607, 616, 616, 618, 627, 629, 834, 838]}, "(ζ, ζ, 0)": {"ζ = 0": [0, 0, 0, 55, 57, 86, 88, 94, 95, 101, 101, 106, 111, 115, 126, 128, 130, 136, 138, 140, 146, 146, 151, 153, 154, 156, 157, 158, 158, 161, 162, 189, 192, 193, 194, 196, 210, 217, 217, 221, 231, 232, 237, 243, 248, 252, 257, 267, 269, 275, 283, 286, 289, 292, 307, 317, 350, 350, 351, 352, 375, 376, 406, 407, 424, 426, 446, 460, 464, 472, 499, 511, 554, 560, 573, 574, 580, 588, 597, 599, 600, 612, 617, 618, 621, 631, 642, 649, 860, 861], "ζ = 1/3*": [78, 81, 88, 93, 94, 95, 96, 105, 105, 107, 112, 120, 120, 129, 130, 133, 133, 135, 137, 140, 142, 144, 146, 147, 149, 150, 162, 164, 168, 170, 181, 182, 185, 192, 196, 199, 226, 229, 233, 240, 241, 242, 243, 245, 267, 277, 280, 283, 290, 293, 293, 303, 303, 305, 311, 314, 325, 332, 360, 362, 364, 371, 412, 417, 435, 437, 445, 458, 467, 470, 493, 495, 538, 566, 567, 570, 577, 581, 589, 592, 605, 608, 612, 615, 617, 621, 621, 632, 834, 836], "ζ = 1/2": [71, 71, 88, 90, 94, 97, 98, 102, 106, 107, 109, 122, 123, 123, 124, 133, 134, 137, 139, 140, 140, 142, 144, 145, 149, 151, 153, 154, 166, 169, 170, 194, 196, 206, 206, 210, 214, 217, 228, 233, 236, 247, 249, 253, 261, 262, 275, 280, 280, 288, 293, 294, 309, 312, 314, 323, 330, 331, 365, 365, 366, 366, 401, 414, 427, 437, 438, 460, 470, 471, 496, 498, 541, 557, 564, 576, 583, 586, 595, 599, 601, 604, 607, 616, 616, 618, 627, 629, 834, 838]}, "(0, 0, ζ)": {"ζ = 0": [0, 0, 0, 55, 57, 86, 88, 94, 95, 101, 101, 106, 111, 115, 126, 128, 130, 136, 138, 140, 146, 146, 151, 153, 154, 156, 157, 158, 158, 161, 162, 189, 192, 193, 194, 196, 210, 217, 217, 221, 231, 232, 237, 243, 248, 252, 257, 267, 269, 275, 283, 286, 289, 292, 307, 317, 350, 350, 351, 352, 375, 376, 406, 407, 424, 426, 446, 460, 464, 472, 499, 511, 554, 560, 573, 574, 580, 588, 597, 599, 600, 612, 617, 618, 621, 631, 642, 649, 860, 861], "ζ = 1/4*": [16, 17, 37, 48, 49, 89, 90, 94, 94, 95, 101, 105, 111, 114, 120, 129, 131, 135, 137, 140, 143, 150, 151, 152, 155, 155, 156, 158, 160, 162, 163, 193, 194, 197, 197, 200, 205, 209, 216, 220, 227, 228, 233, 236, 253, 261, 265, 266, 270, 275, 283, 284, 286, 288, 308, 315, 350, 351, 351, 352, 375, 376, 406, 407, 424, 425, 448, 458, 465, 471, 500, 508, 555, 559, 573, 573, 582, 587, 597, 598, 600, 609, 618, 621, 621, 629, 643, 649, 860, 861], "ζ = 1/2": [33, 33, 34, 34, 71, 71, 93, 93, 93, 93, 102, 102, 111, 111, 132, 132, 133, 133, 134, 134, 141, 141, 151, 151, 155, 155, 157, 157, 161, 161, 183, 183, 196, 196, 206, 206, 206, 206, 215, 215, 219, 219, 232, 232, 263, 263, 267, 267, 278, 278, 280, 280, 283, 283, 311, 311, 351, 351, 352, 352, 376, 376, 406, 406, 425, 425, 453, 453, 468, 468, 503, 503, 556, 556, 573, 573, 585, 585, 597, 597, 604, 604, 619, 619, 626, 626, 646, 646, 861, 861]}}, "density_of_states": {"bin_width_cm-1": 50, "percent_of_modes": [1, 7, 19, 11, 10, 11, 5, 5, 5, 5, 1, 8, 9, 0, 0, 0, 2, 0]}, "mean_frequency_cm-1": 311, "mean_frequency_by_element_cm-1": {"K": 133, "Zr": 191, "Ir": 198, "O": 409}, "debye_temperature_of_the_mean_frequency_K": 597, "widest_gap_cm-1": 185, "branch_groups": [{"branches": 62, "range_cm-1": [0, 376], "kinetic_energy_percent": {"O": 44, "K": 29, "Ir": 17}}, {"branches": 8, "range_cm-1": [401, 472], "kinetic_energy_percent": {"O": 94}}, {"branches": 2, "range_cm-1": [493, 511], "kinetic_energy_percent": {"O": 89, "Ir": 10}}, {"branches": 16, "range_cm-1": [538, 649], "kinetic_energy_percent": {"O": 96}}, {"branches": 2, "range_cm-1": [834, 861], "kinetic_energy_percent": {"O": 98}}], "zero_point_energy_meV_per_atom": 57.9, "vibrational_free_energy_meV_per_atom": {"50 K": 58, "100 K": 56, "200 K": 44, "298 K": 25, "600 K": -72, "1000 K": -258}, "vibrational_entropy_J_per_K_mol_atoms": {"50 K": 1.6, "100 K": 6.2, "200 K": 15.3, "298 K": 22.7, "600 K": 38.2, "1000 K": 50.4}, "isochoric_heat_capacity_J_per_K_mol_atoms": {"50 K": 3.8, "100 K": 9.7, "200 K": 16.7, "298 K": 20.1, "600 K": 23.5, "1000 K": 24.4}, "isochoric_specific_heat_at_298_K_J_per_g_K": 0.41, "mean_on_site_force_constant_N_per_m": {"K": 43, "Zr": 221, "Ir": 679, "O": 188}, "rms_displacement_along_one_axis_at_298_K_Å": {"K": 0.113, "Zr": 0.067, "Ir": 0.06, "O": 0.089}, "rms_displacement_along_one_axis_at_0_K_Å": {"K": 0.059, "Zr": 0.034, "Ir": 0.026, "O": 0.058}, "rms_displacement_by_axis_at_298_K_Å": {"K": {"c": 0.128, "perpendicular to c": 0.105}, "Zr": {"c": 0.069, "perpendicular to c": 0.067}, "Ir": {"c": 0.061, "perpendicular to c": 0.059}, "O": {"c": 0.09, "perpendicular to c": 0.089}}}, "structure": {"cell": {"a": 5.77, "c": 14.242}, "sites": [["K", "2b", 0, 0, 0.25], ["K", "4f", "1/3", "2/3", 0.1017], ["Zr", "2a", 0, 0, 0], ["Ir", "4f", "1/3", "2/3", 0.6535], ["O", "6h", 0.5239, 0.0478, 0.25], ["O", "12k", 0.1727, 0.3454, 0.5814]], "relaxed_in": "r²SCAN", "starting_structure": "a guess, made by putting other elements into another crystal's structure, and relaxing or resizing it with learned potentials"}, "ground_state": {"method": "r²SCAN", "program": "dft", "energy_above_hull_meV_per_atom": 11, "magnetic_order": "antiferromagnetic"}, "notes_on_the_results": {"notes": ["The zone's boundary is listed only where a wave doubles the cell. The softest mode there has 49% of its kinetic energy on Ir, 23% on O, 15% on K and 13% on Zr, and moves the atoms mostly perpendicular to c. O moves furthest.", "It's calculated as a metal, without LO–TO splitting, so if the real crystal has a gap, the top of each band of modes may be too low.", "The forces are those of its calculated antiferromagnetic order at 0 K.", "The remaining notes are on the crystal's structure and ground state.", "In its magnetic order, a distortion shifts atoms by up to 0.02 Å, which is averaged out in the structure that is given."]}, "run_times": {"this_property": ["r²SCAN single point, 138 runs (spin-polarised): from 67 s (60 atoms, 64 k-points) to 23 min (120 atoms, 32 k-points) on 16 vCPUs, summing to 14 h.", "phonopy, phonon spectrum and thermal properties from given force constants (30 atoms): 4 s on 4 vCPUs (AMD EPYC).", "phonopy, phonon density of states from given force constants (30 atoms): 2 s on 4 vCPUs (AMD EPYC).", "phonopy, phonon dispersion from given force constants (30 atoms): 2 s on 4 vCPUs (AMD EPYC).", "Together these used 231 vCPU-hours."]}}